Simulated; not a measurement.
{"reaction": "InF3 + HI → InF2I + HF", "what": "Protolysis in the gas: the I of HI takes the place of F on In, and that leaves with its H.", "about": "One reaction of two uncharged molecules in the gas. The first is a precursor for atomic layer or chemical vapour deposition, a fragment of one or the product of its earlier exchanges, and the other a co-reactant, etchant, by-product or radical that it may meet. Such reactions run where doses overlap, and are only analogues of those on a surface. The reaction was listed by rule, so the same pair may react faster in another way, and its molecules may never have been made. Each is taken as a monomer, though some, such as BH3 and many of Al's, dimerise. Formulas show which atoms are joined, and no multiple bonds.", "method": {"program": "PySCF 2.15.1, in Gaussian basis sets with density fitting. Elements beyond Kr have scalar-relativistic core potentials, and lighter ones no relativity.", "search": "The learned potential OrbMol-v2 searched each molecule's shapes, conformers and spins. It sought the path from random guesses with the bonds half made, and by drawing the free molecules together, and followed each saddle down on both sides. Isomers of one complex are taken to interconvert freely.", "structures": "The lowest few forms of each molecule and the lowest path's saddles were relaxed in ωB97X-D3(BJ), in def2-TZVP with def2-SVP on C and H. So were that path's intermediates, and the reactants' complex and the deepest one where the potential binds them by over 34 kJ/mol, in one whole spin. That functional also gave the harmonic vibrations (by finite differences), the dipoles, the Mayer bond orders and the Hirshfeld charges, whose free atoms are spherical, spin-restricted Hartree–Fock ones.", "energies": "Single points on those structures in def2-TZVPD, with no counterpoise correction. ωB97M-V is the main method, and each molecule has the spin that is lowest in it. Open shells are unrestricted, and so is a singlet saddle, pair's complex or molecule with a partly filled d shell, where ωB97X-D3(BJ) finds that lower. Those states were tested for stability only in that functional, from which the others start. The d⁰ molecules of Cr, Ru and Os were tested too, unless a doubt says otherwise, but are taken as open shells only where all four functionals prefer that by 8 kJ/mol or more, since exact exchange favours it. Other singlet molecules are restricted and untested. r²SCAN has no exact exchange, and usually puts barriers too low. Spin–orbit coupling is left out, but for the levels of free O, OH and halogen atoms, which are from separate first-order PBE0 runs in our DFT code.", "CCSD(T)": "On restricted Hartree–Fock orbitals with a frozen core, in def2-TZVPP, plus MP2's change on going to def2-QZVPP. It isn't extrapolated to a complete basis. Transition metals' outer s and p shells, and the d shells of Ga to Br and In to I, are correlated in these valence bases with no counterpoise correction, which overbinds their saddles and complexes (by up to 26 kJ/mol, or 39%, in a few tests in MP2).", "thermal_terms": "Ideal gases at 1 bar, of rigid rotors with unscaled harmonic vibrations, each in one conformer. The entropy of modes under about 100 cm⁻¹ is damped by Grimme's formula. All the methods share these terms.", "rates": "Transition-state theory from the free reactants over each saddle, with Eckart's tunnelling. That is in series with their meeting, as hard spheres 5 Å across, and with the products' parting, by detailed balance with such a meeting (or for a single product, with its falling apart at kT/h). They're forward rates, in the limit of high pressure, with any complex in a steady state. An error of 10 kJ/mol changes one eightfold at 300 °C. The shared entropies' error can be tenfold too, and isn't in the spread."}, "known_errors": ["Against measurements on small molecules, ωB97M-V missed three of our five marks. Its reaction enthalpies are off by 7 kJ/mol on average (8%) in 27 cases with no transition metal, which passed, and by 20 (24%) in 14 with one, which missed. Its 16 rates of abstraction are off threefold on average, which passed. Its 12 other rates are off twentyfold, and their changes between like cases by 106%, which missed. The worst are its only two of transition metals: Ti(NMe2)4 with NH3 is ten million times too slow, for no known reason, and Fe(CO)4 with H2, which changes spin, 20,000 times too fast. Its 20 activation energies are off by 7 kJ/mol (42%), which missed. In that order CCSD(T), which lacks that Ti case, is off by 6%, 16%, elevenfold, eightfold and 21%. Four more cases have no calculated rate. Nearly all the rates are of silanes and germanes, and none is of Mo, W, Ru, Rh or Ir, nor of an exchange between centres, a silylation, an addition to an oxo or a transfer of O.", "In 47 random cases with a rate, most of them small, a separate search from other random starts gave one over ten times higher in 1 (2%), by 300,000 times, and over ten times lower in 2.", "DFT refines only the potential's lowest saddle for a stage, unless that fails. "], "molecules": {"InF3": {"spin": "singlet", "reacting_bonds": ["In–F 1.92 Å, order 0.91"], "charges_e": ["In +0.99"], "dipole_D": 0.01, "symmetry_number": 6}, "HI": {"spin": "singlet", "reacting_bonds": ["H–I 1.61 Å, order 0.99"], "dipole_D": 0.51, "symmetry_number": 1}, "InF2I": {"spin": "singlet", "reacting_bonds": ["In–I 2.56 Å, order 1.17"], "charges_e": ["In +0.76"], "dipole_D": 2.65, "symmetry_number": 2}, "HF": {"spin": "singlet", "reacting_bonds": ["H–F 0.93 Å, order 0.97"], "dipole_D": 1.9, "symmetry_number": 1}}, "reaction_enthalpy_at_298_K_kJ_mol": {"ωB97M-V": -92.7, "PW6B95-D3(BJ)": -98.7, "PBE0-D3(BJ)": -101.5, "r²SCAN-D4": -91.6, "CCSD(T)": -98.0, "range": "9.9 kJ/mol, 10% of their mean size", "signs": "agree"}, "of_which_zero_point_kJ_mol": 7.3, "reaction_entropy_at_298_K_J_mol_K": 2.6, "ωB97M-V_reaction_free_energy_at_1_bar_kJ_mol": {"100 °C": -93.5, "200 °C": -93.6, "300 °C": -93.7, "400 °C": -93.7}, "paths": [{"whole_spin": "singlet", "tries": 64, "path": "The lowest found. A lower one may exist.", "stages": [{"no_barrier": "On the potential the free reactants can fall together into the products' complex with no barrier. ωB97X-D3(BJ) single points at 22 places on that approach, from +0 to -164 kJ/mol over those molecules in their lowest spins, show none over 4 kJ/mol, though one between two of them wouldn't show, and that functional and basis tend to bind more than ωB97M-V does."}], "lowest_complexes_found": [{"what": "the products' complex", "enthalpy_over_the_free_reactants_at_298_K_kJ_mol": {"ωB97M-V": -150.1, "PW6B95-D3(BJ)": -151.6, "PBE0-D3(BJ)": -156.2, "r²SCAN-D4": -155.3, "range": "6.1 kJ/mol, 4% of their mean size", "signs": "agree"}, "entropy_at_298_K_J_mol_K": -122.1, "parting": ["In–F 2.32 Å, order 0.28", "H–I 4.23 Å, order 0.00"], "forming": ["In–I 2.56 Å, order 1.16", "H–F 0.99 Å, order 0.79"], "other_bonds_between_the_two": ["F–H 1.53 Å, order 0.16"], "charge_on_the_first_reactants_atoms_e": -0.1}, {"what": "the reactants' complex", "enthalpy_over_the_free_reactants_at_298_K_kJ_mol": {"ωB97M-V": -48.0, "PW6B95-D3(BJ)": -48.2, "PBE0-D3(BJ)": -49.7, "r²SCAN-D4": -52.7, "range": "4.7 kJ/mol, 9% of their mean size", "signs": "agree"}, "entropy_at_298_K_J_mol_K": -109.7, "parting": ["In–F 1.95 Å, order 0.81", "H–I 1.61 Å, order 0.95"], "forming": ["In–I 2.89 Å, order 0.39", "H–F 2.71 Å, order 0.00"], "charge_on_the_first_reactants_atoms_e": -0.33}]}], "rates": {"no_saddle": "The methods enter only by the reaction's free energy, so their agreement says nothing of the rate's error.", "°C": [100, 200, 300, 400], "log10_rate_constant_cm3_per_molecule_and_s": {"hard spheres": [-9.6, -9.5, -9.5, -9.5]}, "ωB97M-V_log10_chance_per_collision": [0.0, 0.0, 0.0, 0.0], "ωB97M-V_limited_at_300_°C_by": "the reactants' meeting, so this is only a ceiling, and the need to line up can make the real rate far lower"}, "run_times": ["search over shapes, conformers and spins, with the learned potential OrbMol-v2, 4 runs (2 to 4 atoms): 7 to 21 s each on 4 vCPUs (AMD EPYC, Intel Xeon).", "ωB97X-D3(BJ) relaxations and vibrations, and single points in four functionals, in PySCF, 3 runs (2 to 4 atoms): 10 to 51 s each on 4 vCPUs (AMD EPYC).", "ωB97X-D3(BJ) relaxations and vibrations, and single points in four functionals, in PySCF (4 atoms): 71 s on 8 vCPUs (AMD EPYC).", "search for a reaction's path, with the learned potential OrbMol-v2 (6 atoms): 58 s on 16 vCPUs (Intel Xeon).", "ωB97X-D3(BJ) single points along a path, in PySCF (6 atoms): 65 s on 8 vCPUs (AMD EPYC).", "ωB97X-D3(BJ) relaxation of a complex, its vibrations, and single points in four functionals, in PySCF, 2 runs (6 atoms): 221 to 257 s each on 8 vCPUs (AMD EPYC).", "CCSD(T) in a triple-zeta basis, and MP2 in that and a quadruple-zeta one, in PySCF, 3 runs (2 to 4 atoms): 4 to 72 s each on 4 vCPUs (AMD EPYC).", "CCSD(T) in a triple-zeta basis, and MP2 in that and a quadruple-zeta one, in PySCF (4 atoms): 113 s on 8 vCPUs (AMD EPYC)."]}